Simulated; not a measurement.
{"film": "amorphous In–Ga–Zn oxide (In:Ga:Zn = 4:1:1)", "defect": "one Cl in place of an O", "series": "Cl atoms in place of O in amorphous In–Ga–Zn oxide (In:Ga:Zn = 4:1:1), from site to site", "method": "Plane-wave PAW DFT in our DFT code, at the one k-point (¼, ¼, ¼) and at the film's own fixed lattice. r²SCAN found the structures, with the middle of a smooth cutoff at 330 eV in the searches and then at 540 eV. HSE06, DD-PBE0 and HISS are single points at those structures, at 510 eV. DD-PBE0 has 1/ε∞ = 0.257 of exact exchange, by the film's calculated ε∞, and HISS is a double range-separated hybrid. An even number of electrons was relaxed without spin, and then tested for a lower magnetic state in r²SCAN, but not in the hybrids. \"HSE06, relaxed\" is no single point, but has each structure converged again in HSE06. At each charge DFT relaxed starting structures about the site. Where a first round of those gave a form of the wanted sort, with an even number of electrons, a learned potential proposed more. The lowest form of that sort was taken, which needn't be the lowest in the cell. Where hops were searched, it then settled, step by step, into any lower minimum that it reaches with its charge kept, either over less than 0.2 eV or, if that minimum is no hop away, by a way no higher than its lowest hop. The film wasn't annealed about it. At +1 it's the ion Cl⁻ at the chosen O's site, or within 2.5 Å of it. At −1, r²SCAN searched for a form that traps two further electrons on metals, of which one lies within 4.2 Å of that site or of the ion. Where there is none, or the level (+1/−1) lies over the conduction edge, it's a shallow donor as far as this search shows, and any such trap is at most metastable. Its starts had the ion at or beside its site, so that form and level are for an ion that has had no time to diffuse away. Parting into a neutral vacancy and a distant ion is often lower, and is estimated apart, where both were calculated. That adds the vacancy's formation energy to that of the added ion that is its cell's lowest in r²SCAN, with no interaction or barrier. Charge 0 wasn't searched, since all three traps of one electron that we tested gave it to the band in a larger cell. A hop moves the defect by over 1.5 Å, or changes which anions are bonded to each other. It keeps its charge all the way, and in r²SCAN has a barrier back of at least 0.15 eV. Ways on which the charge leaves for a band weren't aimed at, and don't count. A move of under 2.5 Å counts only if the ion both loses a metal and gains one. Changing places with an O was hardly searched. A hop may only cross the void that it's in, and leaving that can take several times as much, so the lowest doesn't show how mobile it is. Its hops were aimed at places between the film's atoms. Most leave its own site vacant, though an O may move in. Those by way of a second vacancy, which may be far lower, weren't searched. A hop's barrier is r²SCAN's highest saddle over the start, with no zero-point energy or correction for images. Where it has several, those within 0.1 eV of that one were tested too, and some lower ones, as where its prefactor is large. Its rate adds the waiting time over any of them that lengthens the wait by a quarter or more in some method. An untested one may still be the slowest. A rate is along that one way, and counts no time in any minimum but the start. A hop's end may fall further. A single hop may be undone, so these aren't the activation energies of diffusion. Climbing-image nudged elastic bands (NEBs) ran towards the likeliest neighbouring minima. A saddle was sought at each hump, and any that converged was relaxed down both sides, until saddles, or NEBs with no hump, joined the two ends, or a few rounds had run. The lowest hops found are given, with each sort of end in turn. Rates are from harmonic transition-state theory with quantum modes and no thermal expansion, times Skodje and Truhlar's tunnelling factor for a parabolic barrier. A prefactor is one saddle's rate divided by exp(−barrier/kT), so it includes the zero-point energy, which the barrier leaves out. Every method's rate has r²SCAN's prefactor, in which any other mode within 15 cm⁻¹ of zero counts as 15. The modes are the whole cell's, at the lower cutoff. Structures and charges are r²SCAN's. A way that was still unjoined after a few rounds of NEBs was dropped, unless those put it under every joined hop, in which case more were run. In, Ga and Zn count as bonded to O, F or N within 2.65, 2.35 and 2.5 Å, and to Cl within 0.35 more. Two anions are bonded within 2.1 Å, or 2.3 with Cl. A metal's count of O leaves out an added O₂. Its bond to O is broken or made if it passes that length by 0.15 Å on both sides.", "film's_making": "The film is modelled by 7 cubic, periodic and stoichiometric cells of 174 atoms, with no surface and no hydrogen of their own. A learned potential cooled each from a melt, at 10 K/ps from 1,900 to 700 K, at no pressure. 1 more of this film's cells was dropped for beginning to crystallise. r²SCAN relaxed the cells to zero pressure, though a cube keeps a shear stress of about 1 GPa, and aged them: it put a vacancy (neutral, and +2) or a proton at each O, or a hydride beside each metal atom, relaxed, undid that and relaxed again, and kept any form that was over 0.04 eV lower with no O–O or metal–metal bond. A wider search can still find lower ones. A sputtered or ALD film isn't made so, and its structure may differ.", "known_errors": "At 14 sites of seven such defects in two compositions, r²SCAN's search was repeated with about twice the starts and paths. Two, of F and Cl in an O's place, found lower starts and hadn't ended. Of the others' 14 lowest barriers, eight stayed within 0.05 eV, and six fell, by 3 to 23%, so a lower hop is often missed. Converged again in cells four times as large, in r²SCAN at the lower cutoff, 13 barriers moved by 0.06 eV (root mean square; 4% of their mean), and one of them by about 20%. Another, which moves 26 atoms, didn't converge there. At the same structures, 94 r²SCAN barriers, none of them O₂'s, differed in VASP by 0.05 eV (root mean square; 4% of their mean), and the oxide ion's by 9%. Against the RPA at the same structures, 131 barriers of F, Cl, N₂ and the oxide ion differed by 8% in r²SCAN, 4% in HSE06, 5% in DD-PBE0 and 14% in HISS (root mean squares, over their mean of 1.3 eV). These defects' prefactors weren't tested, and nor was the harmonic approximation.", "lab_check": "We know of no measured barrier or rate that is surely this defect's, so these values are unchecked.", "cell": {"atoms": "In48 Ga12 Zn12 O102", "side_Å": 13.17, "film's_density_g/cm³": 6.37}, "site": "cell 6, site 86 (In3Zn), an O that was chosen at random, apart from its cell's others", "charges": [{"charge": "+1", "start": {"it_is": "a chloride ion", "its_anions": [{"atom": "Cl", "its_metals_(and_how_many_O_each_has)": "Zn at 2.42 Å (3 O), In at 2.53 Å (4 O), In at 2.64 Å (5 O), In at 2.85 Å (6 O)", "Bader_charge_e": -0.65}]}, "search": "18 relaxations at neighbouring places, 23 NEBs and 13 saddles, some of which may be the same", "hops": "None is given.", "barriers_of_the_other_hops_that_were_found,_in_r²SCAN_at_the_lower_cutoff_eV": [2.52, 3.21]}], "note_on_the_runs": "A run of rough relaxations has up to four, with the time of all and the steps of the longest.", "run_times": ["rough r²SCAN relaxations of a search, in our DFT code, 5 runs (174 atoms): 361 to 3,911 s each on 4 vCPUs (AMD EPYC, Intel Xeon).", "rough r²SCAN bands, with their saddles and descents, in our DFT code, 23 runs (174 atoms): 520 to 4,920 s each on 4 vCPUs (AMD EPYC, Intel Xeon).", "r²SCAN relaxation and single point, in our DFT code (174 atoms): 753 s on 8 vCPUs (Intel Xeon).", "single points in HSE06, DD-PBE0, HISS, with the search for lower states, in our DFT code (174 atoms): 902 s on 16 vCPUs (AMD EPYC).", "HSE06 relaxation and single point, in our DFT code (174 atoms): 405 s on 16 vCPUs (AMD EPYC).", "the whole cell's rough r²SCAN force constants, by finite differences, in our DFT code, 2 runs (174 atoms): 25,680 to 30,602 s each on 4 vCPUs (Intel Xeon)."]}